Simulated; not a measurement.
{"material": "amorphous Ge₃₅Si₈S₅₇", "family": "chalcogenide glasses", "design": {"Ge": 35, "As": 0, "Sb": 0, "Si": 8, "Ga": 0, "chalcogens": {"S": 100}}, "nominal_atomic_percent": {"Ge": 35, "Si": 8, "S": 57.0}, "method": "One small cell of this glass, which a learned potential quenched from the melt. r²SCAN-D3 in the DFT code relaxed the atoms without spin, in a cell whose volume the potential had set, and HSE06 was run on the result. A gap lies between a cell's highest filled and lowest empty levels at Γ. The gap without tail states leaves about four orbitals per hundred atoms out of each band. The formation energy is from the elements' crystals, with no correction. The quench is many orders of magnitude faster than any real melt's, and the glass has no hydrogen or pores, so a deposited film may be denser or lighter. This composition may crystallise or unmix when it is really melted. In tests r²SCAN-D3 lowered the potential's resting cells by 20 to 75 meV/atom, so the potential's structures are approximate.", "check_against_measurements": "None of these values has been checked against measurements.", "atoms_in_the_cell": {"Ge": 28, "S": 45, "Si": 6}, "shows_crystalline_order": false, "formation_energy_ev_per_atom": -0.328, "r2scan_gap_ev": 1.41, "r2scan_gap_without_tail_states_ev": 2.157, "hse06_gap_ev": 1.796, "hse06_gap_without_tail_states_ev": 2.651, "relaxation": {"converged": true, "steps": 24, "energy_change_ev": -2.066, "largest_force_left_ev_per_angstrom": 0.043}, "structure_from_the_learned_potential": {"cubic_cell_side_angstrom": 12.654, "positions_angstrom": {"Ge": [[10.868, 7.383, 9.023], [1.158, 1.733, 0.805], [4.45, 6.646, 5.314], [8.012, 1.273, 1.305], [7.504, 5.301, 11.281], [5.375, 10.208, 10.472], [6.439, 1.363, 9.789], [5.147, 8.876, 3.147], [11.774, 0.299, 5.32], [11.45, 0.613, 9.326], [4.511, 5.984, 1.41], [2.572, 5.653, 11.954], [12.327, 4.191, 8.884], [5.247, 0.431, 6.555], [10.713, 10.071, 2.247], [11.783, 7.085, 0.064], [8.139, 10.138, 10.352], [3.525, 6.317, 8.644], [5.232, 4.55, 7.92], [9.926, 12.057, 11.096], [0.794, 12.07, 12.649], [8.768, 0.728, 7.007], [7.95, 6.365, 7.127], [11.838, 3.259, 0.13], [3.302, 8.535, 9.946], [4.94, 2.722, 0.623], [2.858, 0.546, 9.483], [1.11, 9.624, 9.078]], "S": [[7.046, 12.221, 7.91], [0.518, 10.254, 6.942], [5.411, 9.969, 0.12], [2.669, 6.835, 6.612], [4.784, 12.532, 10.74], [5.84, 8.351, 5.335], [12.251, 5.492, 4.206], [9.955, 7.755, 4.548], [2.301, 7.969, 11.889], [2.952, 2.45, 12.262], [11.763, 9.137, 10.065], [5.898, 7.029, 11.099], [12.52, 8.35, 2.151], [12.462, 2.467, 10.578], [11.311, 11.31, 0.238], [10.874, 5.53, 10.251], [1.895, 5.084, 9.699], [10.181, 11.79, 6.336], [1.909, 1.416, 2.95], [8.633, 8.803, 12.172], [1.33, 11.534, 10.458], [3.591, 11.571, 7.759], [7.306, 4.794, 8.826], [9.752, 4.902, 6.659], [5.455, 4.678, 5.647], [8.915, 12.597, 2.862], [12.315, 11.493, 3.653], [4.838, 2.26, 8.166], [12.213, 7.149, 7.225], [2.969, 11.203, 4.585], [3.464, 7.062, 3.281], [11.088, 2.276, 4.586], [0.609, 5.213, 0.523], [5.838, 0.789, 1.298], [8.812, 8.094, 8.58], [8.599, 3.173, 2.307], [4.902, 3.975, 2.438], [8.933, 1.316, 11.939], [6.638, 7.202, 1.879], [9.786, 2.023, 8.476], [2.192, 10.911, 1.32], [5.828, 3.608, 11.441], [0.986, 0.928, 6.414], [7.785, 2.052, 5.475], [10.136, 6.11, 1.43]], "Si": [[6.632, 8.266, 0.021], [9.154, 1.827, 3.842], [11.204, 6.908, 3.037], [1.953, 11.686, 6.408], [10.983, 6.294, 5.715], [1.694, 11.968, 3.071]]}}, "structure_relaxed_by_dft": {"cubic_cell_side_angstrom": 12.654, "positions_angstrom": {"Ge": [[10.816, 7.616, 8.976], [1.057, 1.584, 0.721], [4.465, 6.913, 5.475], [7.565, 1.04, 1.397], [7.596, 5.128, 11.251], [5.81, 10.35, 10.408], [6.856, 1.453, 10.354], [5.173, 9.106, 3.29], [11.829, 0.351, 5.118], [11.729, 0.694, 8.972], [4.497, 6.261, 1.442], [2.548, 5.4, 11.9], [12.259, 4.23, 8.788], [5.444, 0.602, 6.357], [10.27, 9.874, 1.653], [11.713, 6.784, 12.559], [8.529, 10.105, 10.506], [3.402, 6.199, 8.756], [5.149, 4.521, 7.999], [10.796, 11.21, 10.42], [0.959, 11.85, 12.639], [8.796, 0.781, 7.088], [7.727, 6.382, 7.109], [11.693, 3.086, 0.092], [3.519, 8.381, 10.172], [4.692, 2.744, 0.771], [3.249, 0.903, 9.616], [1.43, 9.625, 9.153]], "S": [[7.087, 12.179, 7.702], [0.652, 10.445, 7.133], [5.758, 10.058, 0.104], [2.642, 6.787, 6.713], [5.042, 12.642, 10.89], [5.776, 8.663, 5.54], [12.161, 5.71, 4.244], [9.641, 7.791, 4.397], [2.15, 7.753, 11.826], [2.837, 2.392, 12.206], [11.986, 9.179, 10.186], [6.144, 6.997, 11.331], [12.132, 8.372, 1.959], [12.416, 2.484, 10.486], [11.317, 11.414, 0.056], [10.796, 5.663, 10.061], [1.885, 4.761, 9.642], [10.252, 11.929, 6.279], [1.923, 1.295, 2.792], [8.983, 8.688, 12.355], [1.555, 11.604, 10.493], [3.741, 11.907, 7.742], [7.265, 4.679, 8.844], [9.574, 5.054, 6.587], [5.708, 5.033, 5.813], [8.504, 12.432, 3.025], [12.321, 11.353, 3.695], [4.58, 2.389, 7.88], [12.027, 7.449, 7.124], [3.045, 11.252, 4.613], [3.517, 7.264, 3.455], [11.064, 2.157, 4.088], [0.532, 4.947, 0.454], [5.374, 0.834, 1.688], [8.83, 8.543, 8.748], [8.291, 2.999, 2.262], [4.656, 4.173, 2.434], [8.365, 0.659, 12.056], [6.734, 7.425, 2.15], [9.729, 1.902, 8.73], [2.126, 10.602, 1.444], [5.805, 3.394, 11.551], [1.037, 1.074, 6.173], [7.912, 2.199, 5.588], [10.027, 5.838, 1.369]], "Si": [[6.885, 8.3, 0.211], [8.982, 1.715, 3.796], [10.935, 6.879, 2.932], [2.06, 11.836, 6.439], [10.784, 6.49, 5.665], [1.671, 11.864, 3.099]]}}, "run_times": ["a learned potential's quench at 0.5 K/ps in LAMMPS, 4 melts to a run, 4 runs (400 atoms): 4,792 to 6,111 s each on 4 vCPUs (Intel Xeon).", "a learned potential's quench of 6 small cells in LAMMPS (79 atoms): 277 s on 4 vCPUs (AMD EPYC).", "r²SCAN-D3 relaxation, 6 runs (79 to 81 atoms): 75 to 143 s each on 16 vCPUs (AMD EPYC, Intel Xeon).", "r²SCAN-D3 single point, 6 runs (79 to 81 atoms): 8 to 13 s each on 16 vCPUs (AMD EPYC, Intel Xeon).", "HSE06 single point, 6 runs (79 to 81 atoms): 15 to 44 s each on 16 vCPUs (AMD EPYC, Intel Xeon)."]}